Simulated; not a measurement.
{"title": "Ga dissolved in Ta₅N₆", "series": ["Ga in conducting nitrides, between the sites", "Ga in conducting nitrides, on a metal's site", "Ga in conducting nitrides, on a non-metal's site", "Guests in Ta₅N₆, between the sites", "Guests in Ta₅N₆, on the N site", "Guests in Ta₅N₆, on the Ta site"], "method": "Plane-wave PAW DFT in our DFT code, in a neutral periodic cell of the ideal crystal, of fixed size, at 0 K, with no zero-point energy or spin–orbit coupling. The learned potential PET-MAD-S 1.6 proposed starting structures, and gives none of the values. r²SCAN relaxed them with quicker settings: a 2×2×1 k-mesh, a smearing of 0.2 eV, coarser grids, larger cores for a host's late metals, and plane waves that fade out around 390 eV. r²SCAN's energies are single points at those structures, on a 7×7×3 mesh (interpolated from a coarser one) with that cutoff at 510 eV and a search for lower electronic and magnetic states, and are extrapolated from a smearing of 0.1 eV to none. PBEsol, RPBE and optB86b-vdW gave single points on the coarse mesh, with spin only where r²SCAN has moments and with those structures stretched to each one's own lattice, and take r²SCAN's correction for the mesh. Tantalum has 13 valence electrons.", "definitions": "A solution energy is that of putting one guest atom in the crystal, and is positive where that costs energy. The guest comes from orthorhombic (α) Ga. A removed host atom joins its own pure element (body-centred cubic Ta; N₂ gas), so energies for different sites aren't for one equilibrium. A relaxation volume is by how much the defect would swell the crystal at a fixed shape (which the bulk modulus also assumes), from the cell's pressure. The strain energy is roughly what that swelling would take off the solution energy, and hasn't been taken off.", "known_errors": "These solution energies haven't been checked against measurements. In tests, a final mesh 1.6 times as dense moved 9 solution energies by 0.03 eV on average (0.9% of their size, and 0.06 eV at most). Cells of twice the size moved 15 solution energies by 0.05 eV on average (1.4% of their size, and 0.19 eV at most). VASP in our DFT code's place moved 9 solution energies by 0.01 eV on average (0.3% of their size, and 0.03 eV at most).", "host": {"name": "Ta₅N₆", "structure": "Nb₅N₆ type, with ordered metal vacancies", "space_group": "P6_3/mcm (193)", "r²SCAN lattice constants, Å": [5.186, 5.186, 10.42], "r²SCAN bulk modulus, GPa": 306, "supercell": "176 sites, at least 10.37 Å from their images", "formation energy, eV per atom": {"r²SCAN": -1.3, "PBEsol": -1.31, "RPBE": -0.93, "optB86b-vdW": -1.3}, "r²SCAN mean Bader charges, e": {"Ta": 2.05, "N": -1.71}}, "sites": {"on the Ta site": {"solution energy, eV": {"against pure Ta": {"r²SCAN": 1.84, "PBEsol": 2.15, "RPBE": 1.97, "optB86b-vdW": 2.13}}, "agreement": "r²SCAN, PBEsol, RPBE and optB86b-vdW put it from 1.84 to 2.15 eV, a spread of 17% of r²SCAN's value.", "in r²SCAN": {"guest's nearest atoms' distances, Å": {"N": [2.09, 2.09, 2.09, 2.09, 2.1, 2.1]}, "guest's Bader charge, e": 1.8, "guest's Bader volume, Å³": 7.3, "guest's moment, μB": 0.0, "relaxation volume, Å³": -1.9, "those distances in the perfect crystal, Å": {"N": [2.13, 2.13, 2.13, 2.13, 2.13, 2.13]}, "guest's distance from the site, Å": 0.0, "largest move of a host atom, Å": 0.06, "strain energy of the fixed cell, eV": 0.0, "atoms around the guest (x y z from it, Å)": "N -1.67 0.06 -1.26; N -0.88 1.42 1.26; N -0.78 -1.48 1.26; N 0.78 -1.48 -1.26; N 0.89 1.42 -1.26; N 1.67 0.06 1.26; Ta 0.01 -2.94 0.00; Ta -2.54 1.47 0.00; Ta 2.54 1.47 0.00; Ta -0.83 1.54 -2.60; Ta -0.92 -1.49 -2.60; Ta -1.75 -0.05 2.61; Ta 0.83 1.54 2.61; Ta 1.75 -0.05 -2.60; Ta 0.92 -1.49 2.61", "each Wyckoff site's energy over the lowest, with the quicker settings, eV": [["4d", 0.0], ["6g", 2.21]]}}, "on the N site": {"solution energy, eV": {"against pure N": {"r²SCAN": 4.55, "PBEsol": 4.54, "RPBE": 4.1, "optB86b-vdW": 4.54}}, "agreement": "r²SCAN, PBEsol, RPBE and optB86b-vdW put it from 4.10 to 4.55 eV, a spread of 10% of r²SCAN's value.", "in r²SCAN": {"guest's nearest atoms' distances, Å": {"N": [2.13, 2.13, 2.34, 2.34, 2.71], "Ta": [2.63, 2.63, 2.74, 2.74]}, "guest's Bader charge, e": 0.75, "guest's Bader volume, Å³": 10.7, "guest's moment, μB": 0.0, "relaxation volume, Å³": 4.5, "those distances in the perfect crystal, Å": {"Ta": [2.13, 2.13, 2.18, 2.18, 2.19], "N": [2.68]}, "guest's distance from the site, Å": 1.63, "largest move of a host atom, Å": 0.18, "strain energy of the fixed cell, eV": 0.01, "atoms around the guest (x y z from it, Å)": "N -1.27 1.52 0.77; N -1.27 -1.52 0.77; N 0.50 1.53 -1.70; N 0.50 -1.53 -1.70; Ta 2.21 -1.39 -0.31; Ta 2.21 1.39 -0.31; N -2.12 0.00 -1.69; Ta 0.46 1.52 2.23; Ta 0.46 -1.52 2.23; Ta -2.07 0.00 2.20; Ta -0.35 3.15 -0.44; Ta -0.35 -3.16 -0.44; Ta 1.33 0.00 -3.08; N 1.30 2.99 0.85; N 1.30 -2.99 0.86; Ta -3.03 -1.54 -0.47; Ta -3.03 1.54 -0.47; N 3.03 0.00 -1.73"}}, "added, as an interstitial": {"solution energy, eV": {"r²SCAN": 3.22, "PBEsol": 2.95, "RPBE": 3.45, "optB86b-vdW": 3.0}, "agreement": "r²SCAN, PBEsol, RPBE and optB86b-vdW put it from 2.95 to 3.45 eV, a spread of 16% of r²SCAN's value.", "in r²SCAN": {"form": "The guest lies off the sites, 2.18 Å from the nearest.", "guest's nearest atoms' distances, Å": {"N": [2.09, 2.1, 2.1, 2.1, 2.1, 2.1]}, "guest's Bader charge, e": 1.67, "guest's Bader volume, Å³": 7.5, "guest's moment, μB": 0.0, "relaxation volume, Å³": 5.6, "atoms around the guest (x y z from it, Å)": "N -1.71 0.00 1.21; N 1.71 0.00 -1.21; N -0.85 1.48 -1.21; N 0.85 -1.49 1.21; N 0.86 1.48 1.21; N -0.86 -1.49 -1.21; Ta 0.00 3.14 0.00; Ta 0.00 -3.14 0.00; Ta -1.69 0.00 -2.65; Ta 1.69 -0.01 2.65; Ta -0.85 1.46 2.65; Ta -2.72 -1.57 0.00; Ta 0.85 -1.46 -2.65; Ta 2.73 1.57 0.00; Ta 0.85 1.47 -2.65; Ta -0.85 -1.47 2.65; Ta -2.74 1.58 0.00; Ta 2.74 -1.58 0.00", "strain energy of the fixed cell, eV": 0.02}}}, "notes_on_the_results": {"doubts": ["In r²SCAN this ideal crystal would gain by forming vacancies at any chemical potentials, so a real one probably differs from it, and nothing is given for an equilibrium."]}, "run_times": ["r²SCAN relaxation of the perfect supercell, in our DFT code (176 atoms): 78 s on 16 vCPUs (AMD EPYC).", "r²SCAN single points at the full cutoff, on the fine mesh with a search for lower electronic states, and on the coarse mesh, in our DFT code (176 atoms): 936 s on 32 vCPUs (Intel Xeon).", "single points in PBEsol, RPBE, optB86b-vdW, in our DFT code (176 atoms): 136 s on 8 vCPUs (AMD EPYC).", "relaxations of a reference crystal or molecule in each functional, in our DFT code, 8 runs (1 to 22 atoms): 5 to 79 s each on 8 vCPUs (AMD EPYC).", "a search for single sites' forms with the learned potential PET-MAD-S 1.6, which only proposes structures, 2 runs (176 atoms): 265 to 282 s each on 4 vCPUs (AMD EPYC).", "r²SCAN relaxations of one site, in our DFT code, 2 runs (176 atoms): 247 to 352 s each on 8 vCPUs (AMD EPYC 9755, Intel Xeon 6975P-C).", "r²SCAN single points at the full cutoff, on the fine mesh with a search for lower electronic states, and on the coarse mesh, in our DFT code, 5 runs (176 to 177 atoms): 46 to 68 s each on one H100.", "single points in PBEsol, RPBE, optB86b-vdW, in our DFT code, 3 runs (176 to 177 atoms): 10 to 20 s each on one H100.", "a search for forms and paths with the learned potential PET-MAD-S 1.6, which only proposes structures (177 atoms): 7,883 s on 8 vCPUs (AMD EPYC).", "a stretch of the search for the lowest path, which is many r²SCAN relaxations and elastic bands, in our DFT code, 2 runs (177 atoms): 265 to 293 s each on one H100.", "a search for forms and paths with the learned potential PET-OMat-S 1.0, which only proposes structures (177 atoms): 9,050 s on 8 vCPUs (AMD EPYC)."]}